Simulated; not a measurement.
{"material": "Pnma Cr₃C(001) on I4₁/amd CaCrO₄(110)", "family": "metals on semiconductors and insulators", "design": {"substrate": "CaCrO4", "film": "Cr3C", "fit": 1}, "method": "One abrupt interface between two stoichiometric slabs in vacuum, at 0 K, with the film strained to the substrate. Indices are on the axes of each space group's standard setting. Each crystal was relaxed beforehand in r²SCAN+rVV10 in VASP. The learned potential PET-MAD ranked its faces and endings, and with D3 chose the arrangement, and but for magnetic metals and some other magnets set the film's thinning and inner displacements and each slab's far face, which DFT holds as they are. r²SCAN+rVV10 in our DFT code (PAW, 480 eV, dipole correction) relaxed up to 6 Å on each side of the interface, and the same atoms of each slab alone, for up to three pairs of endings. The values are those of the pair with the highest work of separation less the cost of its two cuts, which is the potential's less what the bare slabs gain in DFT. Band edges are those of the unstrained bulk crystals in HSE06, plus any spin–orbit shift from r²SCAN in VASP, lined up by the atoms' potentials in each slab's middle, and followed to the interface along any field there.", "check_against_measurements": {"summary": "The barriers were compared with published measurements on 249 pairs, whatever face was measured and with a pair's two barriers related by its measured gap, and were 0.45 eV off for electrons and 0.53 for holes (root mean square), with the largest misses on wide gaps. Their differences between two substrates under one metal beat predicting none, though for electrons only narrowly without the gaps of over 5 eV, but those between two metals on one substrate didn't: they were 0.44 eV off against 0.38, though 70% of those measured at 0.2 eV or more had the right sign. The works were compared with those of 62 pairs, mostly from liquid drops on ceramics or glass and then raised by 28% (the median by which the solid metals' calculated surface energies exceed their liquids' measured surface tensions), and were 0.76 J/m² too high on average, most of all on nitrides, SiC and diamond, and their differences were worse than predicting none (1.04 against 0.54 J/m²). The dipole is unchecked. Where two metals' barriers were calculated to differ by 0.65 eV or more, the measured difference was typically a third of that, so a ranking of metals is the calculation's, and may not hold in real contacts. The 25 electron barriers that were calculated at 0.6 eV or less, with 1.5 eV or more for holes, were 0.5 eV too low on average. About a fifth of the library was added after this comparison: most of its magnets, ordered alloys and semimetals, every crystal of over 24 atoms, and those with Pr, Nd or a noble gas. Eleven electron barriers with those metals, seven of them Cr's, were then 0.77 eV off, or 0.43 without Cr on BN, which was 2.2 eV too low. Three more were stopped unfinished.", "properties": {"electron barrier": {"bar": "missed, with an error in a change of substrate of 0.63 eV, against a bar of 0.40 and 1.31 for predicting no change", "least_change_taken_as_resolved": "0.65 eV"}, "hole barrier": {"bar": "missed, with an error in a change of substrate of 0.80 eV, against a bar of 0.40 and 1.71 for predicting no change", "least_change_taken_as_resolved": "0.8 eV"}}, "failed": {"a barrier's change between two metals on one substrate": "an error of 0.44 eV, against a bar of 0.40 and 0.38 for predicting no change", "work of separation": "an error in a change of 1.04 J/m², against a bar of 0.45 and 0.54 for predicting no change"}}, "known_limit": "Against measurements of liquid metals on crystals with a gap, this method's works of separation did worse than predicting no change. They are those of ideal, clean faces, and can be many times the measured ones, above all on diamond, SiC and nitrides. Our DFT code often warns that a k-mesh, which is shifted off Γ, lacks the crystal's symmetry. For 107 bulk crystals with that warning, the HSE06 gaps were within 0.1 eV of VASP's. Its effect on the slabs is untested.", "warnings": ["Nothing tests how far the two crystals would react in time, or whether this interface could be grown. Other faces, endings or oxygen contents can give very different values."], "caution": "Some of these results are doubtful; see the notes after them.", "substrate": {"formula": "CaCrO4", "space_group": "I4_1/amd", "lattice_lengths_A": [7.217, 7.217, 6.256], "face": "(110)", "cells_in_the_ending": 1, "outer_planes_before_relaxing": "O₂, CaCr at 0.9 Å, O₂ at 1.9 Å, O₂ at 2.6 Å", "on_the_relaxed_bare_face": "each element's outermost atom lies at a depth of 0.0 Å for O, 0.9 Å for Cr and 1.1 Å for Ca", "hse06_gap_eV": 3.56, "r2scan_rvv10_gap_without_spin_orbit_coupling_eV": 2.47, "spin_orbit_coupling_included": false, "bare_ionisation_energy_eV": 8.57, "bare_electron_affinity_eV": 5.01}, "film": {"formula": "Cr3C", "space_group": "Pnma", "lattice_lengths_A": [5.187, 6.558, 4.47], "face": "(001)", "cells_in_the_ending": 1, "outer_planes_before_relaxing": "Cr₃, Cr₃ at 0.8 Å, C at 1.2 Å, C at 1.9 Å", "on_the_relaxed_bare_face": "each element's outermost atom lies at a depth of 0.0 Å for Cr and 1.2 Å for C", "note": "The lattice lengths are the unstrained crystal's, and the bare levels the strained film's.", "bare_work_function_eV": 4.5}, "fit": "2 cells of Cr₃C(001) on 2 of CaCrO₄(110), with [010] along [001], in 63.9 Å² and 192 atoms; the film is strained by −1.6% and −4.6% in the plane and +4.3% along its normal", "values": {"electron_barrier_eV": 0.33, "hole_barrier_eV": 3.23, "work_of_separation_J_per_m2": 2.68, "shortest_distance_across_A": 1.79, "interface_dipole_eV": -0.84}, "standard_errors": {"electron_barrier_eV": 0.2, "hole_barrier_eV": 0.2, "interface_dipole_eV": 0.2}, "definitions": {"electron_barrier_eV": "The substrate's conduction edge less the Fermi level.", "hole_barrier_eV": "The Fermi level less the substrate's valence edge.", "work_of_separation_J_per_m2": "The energy to part the interface into two relaxed slabs, with the film still strained.", "shortest_distance_across_A": "The shortest distance between an atom of the substrate and one of the film.", "interface_dipole_eV": "How far joining raises the film's levels against the substrate's, from where a common vacuum level puts them.", "standard_errors": "Rough allowances for tied endings, a field in a slab, charge in r²SCAN's bands or a semimetal's gap on the k-mesh. They aren't statistical, and leave out the method's own error."}, "search": ["the learned potential PET-MAD, with D3's dispersion, relaxed 48 placings of 3 pairs of endings, and has a work of separation of 2.75 J/m² for this one", "CaCrO₄ ends, before relaxing and in one cell of its face, in O₂, CaCr at 0.9 Å, O₂ at 1.9 Å, O₂ at 2.6 Å", "Cr₃C ends, before relaxing and in one cell of its face, in Cr₃, Cr₃ at 0.8 Å, C at 1.2 Å, C at 1.9 Å"], "other_endings": ["in the same DFT with Cr₃C ending in C, Cr₃ at 0.4 Å, Cr₃ at 1.2 Å, C at 1.6 Å, which ranks 0.51 J/m² behind: electron barrier 0.33 eV, hole barrier 3.23 eV, dipole −0.67 eV and work of separation 1.98 J/m², with a bare work function of 4.67 eV for Cr₃C and Cr–O nearest across (its joined cell's furthest atom, of O, moved 1.04 Å; less sure, for charge in r²SCAN's own bands)"], "bonding": "shortest distance across 1.79 Å (Cr–O, the film's atom first); contacts within 1.17 times their covalent radii and 0.7 Å of both atoms' shortest: Cr–O 17.2 per nm² at 1.79–2.09 Å, Cr–Cr 3.1 per nm² at 2.46–2.60 Å, Cr–Ca 4.7 per nm² at 3.32–3.47 Å", "structure": {"cell_A": [[3.269, 5.334, 0.0], [-8.702, 5.334, 0.0], [0.0, 0.0, 48.0]], "symbols": "O O Ca Cr O O O O Ca Cr O O O O Ca Cr O O O O Ca Cr O O O O Ca Cr O O O O Ca Cr O O O O Ca Cr O O O O Ca Cr O O O O Ca Cr O O O O Ca Cr O O O O Ca Cr O O O O Ca Cr O O O O Ca Cr O O O O Ca Cr O O O O Ca Cr O O O O Ca Cr O O C C Cr Cr Cr Cr Cr Cr C C Cr Cr Cr Cr Cr Cr C C Cr Cr Cr Cr Cr Cr C C Cr Cr Cr Cr Cr Cr C C Cr Cr Cr Cr Cr Cr C C Cr Cr Cr Cr Cr Cr C C Cr Cr Cr Cr Cr Cr C C Cr Cr Cr Cr Cr Cr C C Cr Cr Cr Cr Cr Cr C C Cr Cr Cr Cr Cr Cr C C Cr Cr Cr Cr Cr Cr C C Cr Cr Cr Cr Cr Cr", "substrate_atoms": 96, "positions_from_the_learned_potential_A": [[-3.94, 6.65, 6.97], [-1.49, 4.01, 6.96], [0.27, 5.33, 8.04], [-1.36, 2.66, 7.86], [-5.44, 7.68, 8.77], [-0.01, 2.98, 8.79], [-7.39, 5.69, 9.56], [1.95, 4.98, 9.56], [1.63, 2.67, 10.44], [3.27, 5.33, 10.47], [-0.25, 1.33, 11.39], [-5.18, 9.34, 11.39], [0.54, 4.01, 12.08], [-5.97, 6.66, 12.08], [-1.36, 2.67, 13.0], [-5.71, 5.33, 13.0], [-1.04, 4.96, 13.93], [-4.39, 5.71, 13.93], [-5.75, 8.38, 14.63], [0.32, 2.29, 14.63], [0.0, 0.0, 15.55], [-7.07, 8.0, 15.55], [1.37, 4.01, 16.48], [-6.81, 6.66, 16.48], [-3.81, 6.66, 17.18], [-1.62, 4.01, 17.18], [0.28, 5.33, 18.1], [-1.36, 2.67, 18.1], [-5.39, 7.62, 19.03], [-0.04, 3.04, 19.03], [-7.39, 5.71, 19.73], [1.95, 4.96, 19.73], [1.63, 2.67, 20.66], [0.0, 0.0, 20.66], [-0.27, 1.34, 21.57], [-5.17, 9.35, 21.61], [0.53, 4.01, 22.19], [-6.06, 6.7, 22.39], [-1.31, 2.67, 23.15], [-5.79, 5.35, 23.27], [-0.94, 4.92, 24.09], [-4.51, 5.79, 24.22], [-5.37, 8.38, 25.89], [0.57, 2.13, 24.86], [3.07, 5.33, 25.58], [-7.18, 7.82, 26.14], [0.97, 4.18, 26.75], [-6.44, 6.19, 26.81], [-1.22, 1.31, 6.97], [-4.21, 9.34, 6.96], [-5.71, 5.33, 8.04], [-4.08, 8.0, 7.86], [-2.72, 2.35, 8.77], [-2.73, 8.31, 8.79], [-1.41, 5.69, 9.56], [-4.03, 4.98, 9.56], [-1.08, 8.0, 10.44], [-2.72, 5.33, 10.47], [-2.97, 6.66, 11.39], [-2.46, 4.0, 11.39], [-5.45, 4.01, 12.08], [0.01, 6.66, 12.08], [-4.07, 8.0, 13.0], [0.28, 5.33, 13.0], [-7.03, 4.96, 13.93], [1.59, 5.71, 13.93], [-3.03, 3.04, 14.63], [-2.4, 7.62, 14.63], [-2.72, 5.33, 15.55], [-1.08, 8.0, 15.55], [-4.61, 4.01, 16.48], [-0.82, 6.66, 16.48], [-1.1, 1.32, 17.18], [-4.34, 9.35, 17.18], [-5.71, 5.33, 18.1], [-4.07, 8.0, 18.1], [-2.68, 2.29, 19.03], [-2.76, 8.38, 19.03], [-1.4, 5.71, 19.73], [-4.03, 4.96, 19.73], [-1.08, 8.0, 20.66], [-2.72, 5.33, 20.66], [-2.98, 6.66, 21.61], [-2.45, 4.01, 21.58], [-5.44, 4.05, 22.35], [-0.01, 6.69, 22.25], [-4.05, 7.98, 23.22], [0.3, 5.34, 23.11], [-7.09, 4.88, 24.16], [1.63, 5.74, 23.99], [-2.96, 3.21, 24.8], [-2.37, 7.59, 25.01], [-2.65, 5.36, 25.46], [-4.24, 2.74, 25.77], [-4.6, 4.24, 26.64], [-0.17, 6.59, 26.42], [-5.64, 9.98, 41.04], [-6.13, 6.61, 40.23], [1.65, 5.51, 40.15], [-7.98, 6.2, 40.23], [-6.61, 8.44, 40.24], [-5.82, 4.95, 39.34], [-4.51, 7.09, 39.35], [-4.85, 9.49, 39.35], [0.49, 2.55, 39.01], [-3.35, 8.57, 38.32], [-6.7, 6.96, 37.99], [-0.26, 0.76, 37.91], [1.74, 4.04, 37.91], [-6.8, 4.76, 37.03], [-4.79, 8.04, 37.03], [-4.51, 5.62, 37.09], [-5.5, 9.89, 36.59], [-6.01, 6.54, 36.08], [1.73, 5.47, 35.56], [-7.99, 6.33, 35.57], [-6.74, 8.4, 35.58], [-5.81, 4.99, 34.73], [-4.56, 7.06, 34.73], [-4.79, 9.47, 34.75], [0.51, 2.54, 34.27], [-3.33, 8.55, 33.71], [-6.73, 6.96, 33.23], [-0.28, 0.77, 33.24], [1.74, 4.04, 33.24], [-6.8, 4.74, 32.36], [-4.79, 8.04, 32.39], [-4.54, 5.63, 32.41], [-5.51, 9.9, 31.92], [-6.01, 6.51, 31.38], [1.7, 5.47, 30.9], [-7.97, 6.35, 30.93], [-6.75, 8.39, 30.94], [-5.82, 4.99, 30.02], [-4.55, 7.05, 30.05], [-4.85, 9.41, 30.08], [0.55, 2.55, 29.58], [-3.34, 8.53, 29.04], [-6.62, 7.08, 28.58], [-0.19, 0.75, 28.75], [1.83, 4.17, 28.53], [-7.06, 4.81, 27.96], [-4.7, 8.18, 27.52], [-4.7, 5.75, 27.76], [-1.29, 7.31, 41.04], [-1.78, 3.94, 40.23], [-2.7, 8.18, 40.15], [-3.63, 3.54, 40.23], [-2.26, 5.78, 40.24], [-1.47, 2.28, 39.34], [-0.16, 4.42, 39.35], [-0.49, 6.82, 39.35], [-3.86, 5.22, 39.01], [1.0, 5.91, 38.32], [-2.35, 4.29, 37.99], [-4.61, 3.43, 37.91], [-2.61, 6.7, 37.91], [-2.45, 2.1, 37.03], [-0.44, 5.37, 37.03], [-0.16, 2.95, 37.09], [-1.15, 7.23, 36.59], [-1.66, 3.87, 36.08], [-2.62, 8.14, 35.56], [-3.64, 3.66, 35.57], [-2.39, 5.73, 35.58], [-1.46, 2.32, 34.73], [-0.21, 4.4, 34.73], [-0.44, 6.8, 34.75], [-3.84, 5.21, 34.27], [1.02, 5.89, 33.71], [-2.38, 4.29, 33.23], [-4.63, 3.43, 33.24], [-2.61, 6.7, 33.24], [-2.47, 2.09, 32.37], [-0.44, 5.4, 32.37], [-0.19, 2.97, 32.42], [-1.16, 7.23, 31.89], [-1.66, 3.88, 31.39], [-2.62, 8.16, 30.88], [-3.64, 3.68, 30.86], [-2.4, 5.72, 30.9], [-1.45, 2.36, 30.08], [-0.18, 4.38, 30.07], [-0.5, 6.83, 29.98], [-3.84, 5.18, 29.49], [1.02, 5.96, 29.04], [-2.22, 4.36, 28.58], [-4.66, 3.43, 28.43], [-2.67, 6.72, 28.6], [-2.35, 2.17, 27.74], [-0.36, 5.29, 27.74], [-0.22, 2.97, 27.8]], "relaxed_positions_A": [[-3.94, 6.65, 6.97], [-1.49, 4.01, 6.96], [0.27, 5.33, 8.04], [-1.36, 2.66, 7.86], [-5.44, 7.68, 8.77], [-0.01, 2.98, 8.79], [-7.39, 5.69, 9.56], [1.95, 4.98, 9.56], [1.63, 2.67, 10.44], [3.27, 5.33, 10.47], [-0.25, 1.33, 11.39], [-5.18, 9.34, 11.39], [0.54, 4.01, 12.08], [-5.97, 6.66, 12.08], [-1.36, 2.67, 13.0], [-5.71, 5.33, 13.0], [-1.04, 4.96, 13.93], [-4.39, 5.71, 13.93], [-5.75, 8.38, 14.63], [0.32, 2.29, 14.63], [0.0, 0.0, 15.55], [-7.07, 8.0, 15.55], [1.37, 4.01, 16.48], [-6.81, 6.66, 16.48], [-3.81, 6.66, 17.18], [-1.62, 4.01, 17.18], [0.28, 5.33, 18.1], [-1.36, 2.67, 18.1], [-5.39, 7.62, 19.03], [-0.04, 3.04, 19.03], [-7.39, 5.71, 19.73], [1.95, 4.96, 19.73], [1.63, 2.67, 20.66], [0.0, 0.0, 20.66], [-0.27, 1.35, 21.55], [-5.18, 9.35, 21.61], [0.49, 3.99, 22.15], [-6.1, 6.71, 22.41], [-1.31, 2.66, 23.17], [-5.81, 5.34, 23.27], [-0.91, 4.89, 24.11], [-4.52, 5.78, 24.19], [-5.38, 8.31, 25.9], [0.53, 2.04, 24.96], [2.96, 5.23, 25.52], [-7.17, 7.69, 26.23], [1.04, 4.15, 26.74], [-6.25, 6.18, 26.91], [-1.22, 1.31, 6.97], [-4.21, 9.34, 6.96], [-5.71, 5.33, 8.04], [-4.08, 8.0, 7.86], [-2.72, 2.35, 8.77], [-2.73, 8.31, 8.79], [-1.41, 5.69, 9.56], [-4.03, 4.98, 9.56], [-1.08, 8.0, 10.44], [-2.72, 5.33, 10.47], [-2.97, 6.66, 11.39], [-2.46, 4.0, 11.39], [-5.45, 4.01, 12.08], [0.01, 6.66, 12.08], [-4.07, 8.0, 13.0], [0.28, 5.33, 13.0], [-7.03, 4.96, 13.93], [1.59, 5.71, 13.93], [-3.03, 3.04, 14.63], [-2.4, 7.62, 14.63], [-2.72, 5.33, 15.55], [-1.08, 8.0, 15.55], [-4.61, 4.01, 16.48], [-0.82, 6.66, 16.48], [-1.1, 1.32, 17.18], [-4.34, 9.35, 17.18], [-5.71, 5.33, 18.1], [-4.07, 8.0, 18.1], [-2.68, 2.29, 19.03], [-2.76, 8.38, 19.03], [-1.4, 5.71, 19.73], [-4.03, 4.96, 19.73], [-1.08, 8.0, 20.66], [-2.72, 5.33, 20.66], [-2.99, 6.66, 21.59], [-2.45, 4.01, 21.58], [-5.48, 4.05, 22.32], [-0.06, 6.68, 22.23], [-4.04, 7.96, 23.25], [0.28, 5.33, 23.07], [-7.1, 4.84, 24.19], [1.65, 5.73, 23.89], [-3.0, 3.2, 24.72], [-2.33, 7.53, 24.97], [-2.67, 5.32, 25.43], [-4.22, 2.71, 25.75], [-4.55, 4.21, 26.65], [-0.03, 6.63, 26.4], [-5.6, 10.04, 41.03], [-6.09, 6.67, 40.21], [1.69, 5.57, 40.14], [-7.94, 6.26, 40.22], [-6.57, 8.5, 40.22], [-5.78, 5.01, 39.33], [-4.47, 7.15, 39.33], [-4.81, 9.55, 39.33], [0.53, 2.61, 39.0], [-3.31, 8.63, 38.31], [-6.66, 7.02, 37.98], [-0.22, 0.82, 37.89], [1.78, 4.09, 37.89], [-6.76, 4.82, 37.02], [-4.75, 8.1, 37.01], [-4.47, 5.68, 37.07], [-5.46, 9.95, 36.57], [-5.97, 6.6, 36.07], [1.77, 5.53, 35.55], [-7.95, 6.38, 35.56], [-6.7, 8.46, 35.56], [-5.77, 5.05, 34.72], [-4.52, 7.12, 34.71], [-4.75, 9.53, 34.73], [0.55, 2.6, 34.25], [-3.29, 8.61, 33.69], [-6.69, 7.02, 33.21], [-0.24, 0.83, 33.22], [1.78, 4.09, 33.23], [-6.76, 4.82, 32.38], [-4.77, 8.1, 32.4], [-4.46, 5.67, 32.36], [-5.46, 9.96, 31.93], [-5.96, 6.58, 31.35], [1.74, 5.55, 30.92], [-7.9, 6.37, 30.89], [-6.7, 8.46, 30.96], [-5.79, 5.02, 30.01], [-4.46, 7.11, 30.09], [-4.86, 9.46, 30.04], [0.59, 2.62, 29.6], [-3.3, 8.61, 29.0], [-6.49, 7.14, 28.67], [-0.18, 0.87, 28.69], [1.83, 4.2, 28.51], [-7.14, 4.89, 27.95], [-4.71, 8.19, 27.56], [-4.61, 5.69, 27.82], [-1.25, 7.37, 41.03], [-1.74, 4.0, 40.21], [-2.66, 8.24, 40.14], [-3.59, 3.6, 40.22], [-2.22, 5.84, 40.22], [-1.43, 2.34, 39.33], [-0.12, 4.48, 39.33], [-0.46, 6.88, 39.33], [-3.82, 5.28, 39.0], [1.04, 5.97, 38.31], [-2.31, 4.35, 37.98], [-4.57, 3.49, 37.89], [-2.57, 6.76, 37.89], [-2.41, 2.16, 37.02], [-0.4, 5.43, 37.01], [-0.12, 3.01, 37.07], [-1.11, 7.28, 36.57], [-1.62, 3.93, 36.07], [-2.58, 8.19, 35.55], [-3.6, 3.72, 35.56], [-2.35, 5.79, 35.56], [-1.42, 2.38, 34.72], [-0.17, 4.46, 34.71], [-0.4, 6.86, 34.73], [-3.8, 5.27, 34.25], [1.06, 5.95, 33.69], [-2.34, 4.35, 33.21], [-4.59, 3.49, 33.22], [-2.57, 6.76, 33.23], [-2.43, 2.17, 32.39], [-0.41, 5.45, 32.39], [-0.12, 3.0, 32.37], [-1.12, 7.29, 31.89], [-1.62, 3.94, 31.38], [-2.61, 8.24, 30.91], [-3.6, 3.71, 30.87], [-2.33, 5.79, 30.91], [-1.39, 2.41, 30.1], [-0.12, 4.46, 30.09], [-0.46, 6.91, 29.98], [-3.8, 5.22, 29.57], [1.08, 6.01, 29.06], [-2.15, 4.42, 28.67], [-4.57, 3.4, 28.44], [-2.68, 6.77, 28.58], [-2.37, 2.21, 27.81], [-0.32, 5.36, 27.76], [-0.2, 3.06, 27.82]], "largest_force_eV_per_A": 0.07}, "notes_on_the_results": {"warnings": ["The Fermi level has reached r²SCAN's own conduction band, whose carriers hold it back, so the barriers are less sure. The edges are read just behind the relaxed atoms."]}, "run_times": ["structure search with the learned potential PET-MAD and D3 (192 atoms): 651 s on 16 vCPUs (AMD EPYC).", "r²SCAN+rVV10 potentials and edges of a bulk crystal in our DFT code (12 atoms): 6 s on 16 vCPUs (Intel Xeon).", "HSE06 band edges of a bulk crystal in our DFT code (12 atoms): 11 s on 16 vCPUs (Intel Xeon).", "r²SCAN+rVV10 relaxation of a slab in our DFT code, 5 runs (96 to 192 atoms): 46 to 1,297 s each on 16 vCPUs (AMD EPYC).", "r²SCAN+rVV10 single point of a slab in our DFT code, 5 runs (96 to 192 atoms): 110 to 949 s each on 16 vCPUs (AMD EPYC, Intel Xeon)."]}